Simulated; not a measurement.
{"material": "F-43m ZnTe(110) on Cmc2₁ Si₂N₂O(100)", "family": "junctions of semiconductors and insulators", "design": {"substrate": "Si2N2O", "film": "ZnTe", "fit": 1}, "method": "One abrupt interface between two stoichiometric slabs in vacuum, at 0 K, with the film strained to the substrate. Indices are on the axes of each space group's standard setting. Each crystal was relaxed beforehand in r²SCAN+rVV10 in VASP. The learned potential PET-MAD ranked its faces and endings, and with D3 chose the arrangement, and but for magnetic metals and some other magnets set the film's thinning and inner displacements and each slab's far face, which DFT holds as they are. r²SCAN+rVV10 in our DFT code (PAW, 480 eV, dipole correction) relaxed up to 6 Å on each side of the interface, and the same atoms of each slab alone, for up to three pairs of endings. The values are those of the pair with the highest work of separation less the cost of its two cuts, which is the potential's less what the bare slabs gain in DFT. That pair's bare substrate is then looked up in a table, made once beforehand, of the slabs that this library's calculations relaxed for the same cut of that face. The lowest in the same cell and on the same k-mesh is taken, unless one on another mesh, or in a smaller cell that tiles this one, is clearly lower. Any with more paired anions is passed over. The table's slab is run as it stands, in this cell and on this k-mesh, and here it's 0.39 J/m² lower than the search's own. So the work of separation, the substrate's bare levels and the dipole are that slab's. The bare film is the search's own, and may not be its lowest. The field that carries the joined cell's band edges to the interface is still fitted with the search's own slab. Band edges are those of the unstrained bulk crystals in HSE06, plus any spin–orbit shift, lined up by the atoms' potentials in each slab's middle, and followed to the interface along any field there. The spin–orbit shifts of ZnTe are from r²SCAN in VASP.", "check_against_measurements": {"summary": "The valence offsets were compared with published measurements on 103 pairs, whatever face was measured, and the conduction offsets on 40, many of them derived from measured gaps. They were 0.91 and 0.93 eV off (root mean square). Half of the valence offsets were within 0.38 eV, but 19 missed by over 1 eV, and the worst by 3.9 eV. Sorted afterwards, those with a face that is said to be made neutral by a partly filled plane, or with a warning of a field, did no better than predicting no change, and those with a gap of over 6 eV were about 1.2 eV off. The work and the dipole are unchecked. About a fifth of the library was added after this comparison: most of its magnets, ordered alloys and semimetals, every crystal of over 24 atoms, and those with Pr, Nd or a noble gas.", "properties": {"valence offset": {"bar": "missed, with a mean error in a change of 0.92 eV, against a bar of 0.35 and 1.76 for predicting no change", "least_change_taken_as_resolved": "0.95 eV"}, "conduction offset": {"bar": "missed, with a mean error in a change of 0.70 eV, against a bar of 0.35 and 1.42 for predicting no change", "least_change_taken_as_resolved": "0.95 eV"}}}, "known_limit": "Our DFT code often warns that a k-mesh, which is shifted off Γ, lacks the crystal's symmetry. For 107 bulk crystals with that warning, the HSE06 gaps were within 0.1 eV of VASP's. Its effect on the slabs is untested.", "warnings": ["Nothing tests how far the two crystals would react in time, or whether this interface could be grown. Other faces, endings or oxygen contents can give very different values."], "caution": "Some of these results are doubtful; see the notes after them.", "substrate": {"formula": "Si2N2O", "space_group": "Cmc2_1", "lattice_lengths_A": [8.874, 5.489, 4.849], "face": "(100)", "cells_in_the_ending": 1, "outer_planes_before_relaxing": "O, Si₂ at 1.6 Å, N₂ at 1.9 Å, N₂ at 2.5 Å (the cut goes through a plane of O₂, and leaves it partly filled, with O)", "on_the_relaxed_bare_face": "each element's outermost atom lies at a depth of 0.0 Å for O, 1.2 Å for Si and 1.4 Å for N", "hse06_gap_eV": 6.65, "r2scan_rvv10_gap_without_spin_orbit_coupling_eV": 5.54, "spin_orbit_coupling_included": false, "bare_ionisation_energy_eV": 8.06, "bare_electron_affinity_eV": 1.41}, "film": {"formula": "ZnTe", "space_group": "F-43m", "lattice_lengths_A": [6.085, 6.085, 6.085], "face": "(110)", "cells_in_the_ending": 1, "outer_planes_before_relaxing": "ZnTe, ZnTe at 2.2 Å", "on_the_relaxed_bare_face": "each element's outermost atom lies at a depth of 0.0 Å for Te and 0.7 Å for Zn", "note": "The lattice lengths are the unstrained crystal's, and the bare levels the strained film's.", "hse06_gap_eV": 2.03, "r2scan_rvv10_gap_without_spin_orbit_coupling_eV": 1.83, "spin_orbit_coupling_included": true, "bare_ionisation_energy_eV": 5.37, "bare_electron_affinity_eV": 3.33}, "fit": "4 cells of ZnTe(110) on 4 of Si₂N₂O(100), with [1-1-2] along [01-1], in 106.5 Å² and 272 atoms; the film is strained by +4.3% and −2.5% in the plane and −0.6% along its normal", "values": {"valence_offset_eV": 2.01, "conduction_offset_eV": -2.61, "work_of_separation_J_per_m2": 1.04, "shortest_distance_across_A": 1.83, "interface_dipole_eV": -0.69, "alignment": "straddling (type I), with the lower conduction edge in ZnTe and the higher valence edge in ZnTe"}, "standard_errors": {}, "definitions": {"valence_offset_eV": "The film's valence edge less the substrate's.", "conduction_offset_eV": "The film's conduction edge less the substrate's.", "work_of_separation_J_per_m2": "The energy to part the interface into two relaxed slabs, with the film still strained.", "shortest_distance_across_A": "The shortest distance between an atom of the substrate and one of the film.", "interface_dipole_eV": "How far joining raises the film's levels against the substrate's, from where a common vacuum level puts them."}, "search": ["the learned potential PET-MAD, with D3's dispersion, relaxed 32 placings, and has a work of separation of 1.43 J/m² for this one, against its own bare slabs", "Si₂N₂O ends, before relaxing and in one cell of its face, in O, Si₂ at 1.6 Å, N₂ at 1.9 Å, N₂ at 2.5 Å (the cut goes through a plane of O₂, and leaves it partly filled, with O)", "ZnTe ends, before relaxing and in one cell of its face, in ZnTe, ZnTe at 2.2 Å"], "other_endings": [], "bonding": "shortest distance across 1.83 Å (Zn–O, the film's atom first); contacts within 1.17 times their covalent radii and 0.7 Å of both atoms' shortest: Zn–O 2.8 per nm² at 1.83–1.88 Å, Te–O 0.9 per nm² at 1.98 Å, Zn–Si 0.9 per nm² at 2.41 Å, Te–Si 2.8 per nm² at 2.61–2.71 Å", "structure": {"cell_A": [[4.849, 5.489, 0.0], [-9.698, 10.979, 0.0], [0.0, 0.0, 53.76]], "symbols": "O Si Si N N N N Si Si O O Si Si N N N N Si Si O O Si Si N N N N Si Si O O Si Si N N N N Si Si O O Si Si N N N N Si Si O O Si Si N N N N Si Si O O Si Si N N N N Si Si O O Si Si N N N N Si Si O O Si Si N N N N Si Si O O Si Si N N N N Si Si O O Si Si N N N N Si Si O O Si Si N N N N Si Si O O Si Si N N N N Si Si O O Si Si N N N N Si Si O O Si Si N N N N Si Si O O Si Si N N N N Si Si O O Si Si N N N N Si Si O O Si Si N N N N Si Si O O Si Si N N N N Si Si O O Si Si N N N N Si Si O Zn Te Zn Te Zn Te Zn Te Zn Te Zn Te Zn Te Zn Te Zn Te Zn Te Zn Te Zn Te Zn Te Zn Te Zn Te Zn Te Zn Te Zn Te Zn Te Zn Te Zn Te Zn Te Zn Te Zn Te Zn Te Zn Te Zn Te Zn Te Zn Te Zn Te Zn Te Zn Te Zn Te Zn Te Zn Te Zn Te", "substrate_atoms": 200, "positions_from_the_learned_potential_A": [[-4.51, 7.1, 6.58], [0.06, 7.37, 8.05], [-2.45, 8.98, 8.61], [-1.63, 7.55, 8.62], [-4.09, 8.94, 8.65], [-4.1, 6.23, 9.24], [-1.65, 10.33, 9.14], [-2.44, 6.34, 9.54], [0.03, 10.21, 9.55], [-4.63, 9.81, 11.12], [-2.14, 6.63, 11.11], [-0.0, 10.15, 12.68], [-2.43, 6.32, 12.68], [-1.68, 10.3, 13.05], [-4.1, 6.17, 13.05], [-4.1, 8.92, 13.62], [-1.68, 7.55, 13.62], [-2.43, 9.06, 13.99], [-0.0, 7.4, 13.99], [-4.59, 7.06, 15.55], [-2.17, 9.4, 15.55], [-0.0, 7.4, 17.12], [-2.43, 9.06, 17.12], [-1.68, 7.55, 17.48], [-4.1, 8.92, 17.48], [-4.1, 6.17, 18.06], [-1.68, 10.3, 18.06], [-2.43, 6.32, 18.42], [-0.0, 10.15, 18.42], [-4.59, 9.81, 19.99], [-2.17, 6.66, 19.99], [-0.0, 10.15, 21.56], [-2.43, 6.32, 21.56], [-1.68, 10.3, 21.92], [-4.1, 6.17, 21.92], [-4.1, 8.92, 22.5], [-1.68, 7.55, 22.5], [-2.43, 9.06, 22.86], [-0.0, 7.4, 22.86], [-4.55, 7.1, 24.42], [-2.21, 9.46, 24.43], [-0.02, 7.34, 25.96], [-2.39, 9.09, 26.0], [-1.69, 7.53, 26.22], [-4.06, 8.91, 26.42], [-4.11, 6.15, 26.92], [-1.64, 10.27, 27.0], [-2.44, 6.34, 27.21], [0.06, 10.08, 27.36], [-2.07, 6.9, 28.7], [-4.51, 12.59, 6.58], [-4.79, 7.37, 8.05], [-7.3, 8.98, 8.61], [-6.48, 7.55, 8.62], [-4.09, 14.43, 8.65], [-4.1, 11.71, 9.24], [-6.49, 10.33, 9.14], [-2.44, 11.83, 9.54], [-4.82, 10.21, 9.55], [-4.63, 15.3, 11.12], [-2.14, 12.12, 11.11], [-4.85, 10.15, 12.68], [-2.43, 11.81, 12.68], [-6.52, 10.3, 13.05], [-4.1, 11.66, 13.05], [-4.1, 14.41, 13.62], [-6.52, 7.55, 13.62], [-7.27, 9.06, 13.99], [-4.85, 7.4, 13.99], [-4.59, 12.55, 15.55], [-7.02, 9.4, 15.55], [-4.85, 7.4, 17.12], [-7.27, 9.06, 17.12], [-6.52, 7.55, 17.48], [-4.1, 14.41, 17.48], [-4.1, 11.66, 18.06], [-6.52, 10.3, 18.06], [-2.43, 11.81, 18.42], [-4.85, 10.15, 18.42], [-4.59, 15.3, 19.99], [-2.17, 12.15, 19.99], [-4.85, 10.15, 21.56], [-2.43, 11.81, 21.56], [-6.52, 10.3, 21.92], [-4.1, 11.66, 21.92], [-4.1, 14.41, 22.5], [-6.52, 7.55, 22.5], [-7.27, 9.06, 22.86], [-4.85, 7.4, 22.86], [-4.58, 12.56, 24.43], [-7.04, 9.44, 24.43], [-4.83, 7.4, 25.99], [-7.24, 9.06, 25.99], [-6.5, 7.54, 26.28], [-4.07, 14.38, 26.39], [-4.02, 11.69, 26.94], [-6.48, 10.28, 26.96], [-2.32, 11.84, 27.37], [-4.79, 10.2, 27.29], [-1.97, 12.3, 28.86], [0.34, 1.61, 6.58], [-4.79, 12.86, 8.05], [2.4, 3.49, 8.61], [-6.48, 13.04, 8.62], [0.76, 3.45, 8.65], [-8.95, 11.71, 9.24], [3.2, 4.84, 9.14], [-7.29, 11.83, 9.54], [-4.82, 15.7, 9.55], [0.22, 4.32, 11.12], [-6.99, 12.12, 11.11], [-4.85, 15.64, 12.68], [-7.27, 11.81, 12.68], [3.17, 4.81, 13.05], [-8.95, 11.66, 13.05], [0.75, 3.43, 13.62], [-6.52, 13.04, 13.62], [2.42, 3.57, 13.99], [-4.85, 12.89, 13.99], [0.25, 1.57, 15.55], [2.68, 3.92, 15.55], [-4.85, 12.89, 17.12], [2.42, 3.57, 17.12], [-6.52, 13.04, 17.48], [0.75, 3.43, 17.48], [-8.95, 11.66, 18.06], [3.17, 4.81, 18.06], [-7.27, 11.81, 18.42], [-4.85, 15.64, 18.42], [0.25, 4.32, 19.99], [-7.02, 12.15, 19.99], [-4.85, 15.64, 21.56], [-7.27, 11.81, 21.56], [3.17, 4.81, 21.92], [-8.95, 11.66, 21.92], [0.75, 3.43, 22.5], [-6.52, 13.04, 22.5], [2.42, 3.57, 22.86], [-4.85, 12.89, 22.86], [0.21, 1.58, 24.44], [2.64, 3.9, 24.43], [-4.83, 12.87, 26.0], [2.39, 3.52, 25.99], [-6.51, 13.0, 26.32], [0.73, 3.37, 26.4], [-8.96, 11.59, 26.89], [3.15, 4.76, 26.91], [-7.29, 11.8, 27.33], [-4.89, 15.61, 27.24], [-7.27, 12.18, 28.84], [0.34, 7.1, 6.58], [0.06, 1.88, 8.05], [-2.45, 3.49, 8.61], [-1.63, 2.06, 8.62], [0.76, 8.94, 8.65], [0.75, 6.23, 9.24], [-1.65, 4.84, 9.14], [2.41, 6.34, 9.54], [0.03, 4.72, 9.55], [0.22, 9.81, 11.12], [2.71, 6.63, 11.11], [-0.0, 4.66, 12.68], [2.42, 6.32, 12.68], [-1.68, 4.81, 13.05], [0.75, 6.17, 13.05], [0.75, 8.92, 13.62], [-1.68, 2.06, 13.62], [-2.43, 3.57, 13.99], [-0.0, 1.91, 13.99], [0.25, 7.06, 15.55], [-2.17, 3.92, 15.55], [-0.0, 1.91, 17.12], [-2.43, 3.57, 17.12], [-1.68, 2.06, 17.48], [0.75, 8.92, 17.48], [0.75, 6.17, 18.06], [-1.68, 4.81, 18.06], [2.42, 6.32, 18.42], [-0.0, 4.66, 18.42], [0.25, 9.81, 19.99], [2.68, 6.66, 19.99], [-0.0, 4.66, 21.56], [2.42, 6.32, 21.56], [-1.68, 4.81, 21.92], [0.75, 6.17, 21.92], [0.75, 8.92, 22.5], [-1.68, 2.06, 22.5], [-2.43, 3.57, 22.86], [-0.0, 1.91, 22.86], [0.29, 7.0, 24.4], [-2.15, 3.87, 24.42], [-0.05, 1.87, 26.02], [-2.47, 3.52, 25.97], [-1.72, 2.01, 26.39], [0.72, 8.86, 26.29], [0.68, 6.09, 26.92], [-1.74, 4.81, 26.84], [2.35, 6.26, 27.35], [-0.1, 4.59, 27.31], [2.43, 6.47, 28.91], [-5.6, 12.42, 46.45], [-5.03, 14.82, 47.18], [-3.65, 15.07, 44.95], [-7.6, 12.04, 44.85], [2.44, 5.48, 42.72], [-5.15, 14.8, 42.75], [-3.64, 15.09, 40.61], [-7.59, 12.06, 40.61], [-6.06, 12.34, 38.47], [-5.17, 14.8, 38.47], [-3.64, 15.09, 36.33], [-7.59, 12.06, 36.33], [-6.02, 12.36, 34.26], [-5.14, 14.83, 34.18], [-8.4, 9.71, 32.09], [-7.53, 12.15, 32.16], [-5.92, 12.33, 30.11], [-4.96, 14.84, 29.82], [-4.39, 8.31, 46.45], [-3.81, 10.71, 47.18], [-2.44, 10.96, 44.95], [-6.39, 7.93, 44.85], [-6.05, 12.34, 42.72], [-3.94, 10.69, 42.75], [-2.43, 10.97, 40.61], [-6.38, 7.94, 40.61], [-4.85, 8.23, 38.47], [-3.95, 10.69, 38.47], [-2.43, 10.97, 36.33], [-6.38, 7.94, 36.33], [-4.91, 8.13, 34.19], [-4.01, 10.58, 34.17], [-2.54, 10.7, 31.96], [-6.65, 7.74, 32.24], [-5.57, 7.75, 29.9], [-4.42, 10.16, 29.86], [-3.18, 4.19, 46.45], [-2.6, 6.59, 47.18], [-1.23, 6.84, 44.95], [-0.32, 9.3, 44.85], [-4.84, 8.22, 42.72], [-2.73, 6.57, 42.75], [-1.21, 6.85, 40.61], [-0.32, 9.31, 40.61], [1.21, 9.6, 38.47], [-2.74, 6.57, 38.47], [-1.21, 6.85, 36.33], [-0.32, 9.31, 36.33], [1.18, 9.54, 34.14], [-2.79, 6.53, 34.23], [-1.22, 6.86, 32.15], [-0.3, 9.26, 31.89], [1.08, 9.57, 29.49], [-3.13, 6.51, 30.34], [2.88, 5.56, 46.45], [-1.39, 2.47, 47.18], [-0.01, 2.72, 44.95], [0.89, 5.18, 44.85], [-3.63, 4.11, 42.72], [-1.52, 2.45, 42.75], [-0.0, 2.74, 40.61], [0.89, 5.2, 40.61], [2.42, 5.48, 38.47], [-1.53, 2.45, 38.47], [-0.0, 2.74, 36.33], [0.89, 5.2, 36.33], [2.58, 5.61, 34.36], [-1.43, 2.57, 34.06], [0.19, 2.94, 31.88], [1.03, 5.38, 32.29], [2.61, 5.3, 30.3], [-0.86, 3.56, 29.54]], "relaxed_positions_A": [[-4.51, 7.1, 6.58], [0.06, 7.37, 8.05], [-2.45, 8.98, 8.61], [-1.63, 7.55, 8.62], [-4.09, 8.94, 8.65], [-4.1, 6.23, 9.24], [-1.65, 10.33, 9.14], [-2.44, 6.34, 9.54], [0.03, 10.21, 9.55], [-4.63, 9.81, 11.12], [-2.14, 6.63, 11.11], [-0.0, 10.15, 12.68], [-2.43, 6.32, 12.68], [-1.68, 10.3, 13.05], [-4.1, 6.17, 13.05], [-4.1, 8.92, 13.62], [-1.68, 7.55, 13.62], [-2.43, 9.06, 13.99], [-0.0, 7.4, 13.99], [-4.59, 7.06, 15.55], [-2.17, 9.4, 15.55], [-0.0, 7.4, 17.12], [-2.43, 9.06, 17.12], [-1.68, 7.55, 17.48], [-4.1, 8.92, 17.48], [-4.1, 6.17, 18.06], [-1.68, 10.3, 18.06], [-2.43, 6.32, 18.42], [-0.0, 10.15, 18.42], [-4.59, 9.81, 19.99], [-2.17, 6.66, 19.99], [-0.0, 10.15, 21.56], [-2.43, 6.32, 21.56], [-1.68, 10.3, 21.92], [-4.1, 6.17, 21.92], [-4.1, 8.92, 22.5], [-1.68, 7.55, 22.5], [-2.43, 9.06, 22.86], [-0.0, 7.4, 22.86], [-4.54, 7.09, 24.42], [-2.2, 9.46, 24.43], [-0.02, 7.35, 25.95], [-2.39, 9.09, 26.0], [-1.7, 7.53, 26.23], [-4.07, 8.91, 26.42], [-4.12, 6.15, 26.93], [-1.65, 10.27, 27.01], [-2.44, 6.34, 27.22], [0.05, 10.08, 27.4], [-2.1, 6.89, 28.72], [-4.51, 12.59, 6.58], [-4.79, 7.37, 8.05], [-7.3, 8.98, 8.61], [-6.48, 7.55, 8.62], [-4.09, 14.43, 8.65], [-4.1, 11.71, 9.24], [-6.49, 10.33, 9.14], [-2.44, 11.83, 9.54], [-4.82, 10.21, 9.55], [-4.63, 15.3, 11.12], [-2.14, 12.12, 11.11], [-4.85, 10.15, 12.68], [-2.43, 11.81, 12.68], [-6.52, 10.3, 13.05], [-4.1, 11.66, 13.05], [-4.1, 14.41, 13.62], [-6.52, 7.55, 13.62], [-7.27, 9.06, 13.99], [-4.85, 7.4, 13.99], [-4.59, 12.55, 15.55], [-7.02, 9.4, 15.55], [-4.85, 7.4, 17.12], [-7.27, 9.06, 17.12], [-6.52, 7.55, 17.48], [-4.1, 14.41, 17.48], [-4.1, 11.66, 18.06], [-6.52, 10.3, 18.06], [-2.43, 11.81, 18.42], [-4.85, 10.15, 18.42], [-4.59, 15.3, 19.99], [-2.17, 12.15, 19.99], [-4.85, 10.15, 21.56], [-2.43, 11.81, 21.56], [-6.52, 10.3, 21.92], [-4.1, 11.66, 21.92], [-4.1, 14.41, 22.5], [-6.52, 7.55, 22.5], [-7.27, 9.06, 22.86], [-4.85, 7.4, 22.86], [-4.57, 12.55, 24.42], [-7.03, 9.44, 24.43], [-4.84, 7.39, 25.99], [-7.24, 9.06, 25.99], [-6.51, 7.54, 26.28], [-4.07, 14.38, 26.38], [-4.03, 11.69, 26.95], [-6.48, 10.28, 26.97], [-2.32, 11.84, 27.37], [-4.79, 10.2, 27.28], [-1.97, 12.29, 28.87], [0.34, 1.61, 6.58], [-4.79, 12.86, 8.05], [2.4, 3.49, 8.61], [-6.48, 13.04, 8.62], [0.76, 3.45, 8.65], [-8.95, 11.71, 9.24], [3.2, 4.84, 9.14], [-7.29, 11.83, 9.54], [-4.82, 15.7, 9.55], [0.22, 4.32, 11.12], [-6.99, 12.12, 11.11], [-4.85, 15.64, 12.68], [-7.27, 11.81, 12.68], [3.17, 4.81, 13.05], [-8.95, 11.66, 13.05], [0.75, 3.43, 13.62], [-6.52, 13.04, 13.62], [2.42, 3.57, 13.99], [-4.85, 12.89, 13.99], [0.25, 1.57, 15.55], [2.68, 3.92, 15.55], [-4.85, 12.89, 17.12], [2.42, 3.57, 17.12], [-6.52, 13.04, 17.48], [0.75, 3.43, 17.48], [-8.95, 11.66, 18.06], [3.17, 4.81, 18.06], [-7.27, 11.81, 18.42], [-4.85, 15.64, 18.42], [0.25, 4.32, 19.99], [-7.02, 12.15, 19.99], [-4.85, 15.64, 21.56], [-7.27, 11.81, 21.56], [3.17, 4.81, 21.92], [-8.95, 11.66, 21.92], [0.75, 3.43, 22.5], [-6.52, 13.04, 22.5], [2.42, 3.57, 22.86], [-4.85, 12.89, 22.86], [0.23, 1.58, 24.44], [2.64, 3.9, 24.43], [-4.83, 12.87, 25.99], [2.39, 3.52, 25.99], [-6.52, 13.0, 26.33], [0.72, 3.37, 26.41], [-8.97, 11.59, 26.9], [3.14, 4.76, 26.92], [-7.3, 11.8, 27.33], [-4.89, 15.61, 27.23], [-7.27, 12.19, 28.86], [0.34, 7.1, 6.58], [0.06, 1.88, 8.05], [-2.45, 3.49, 8.61], [-1.63, 2.06, 8.62], [0.76, 8.94, 8.65], [0.75, 6.23, 9.24], [-1.65, 4.84, 9.14], [2.41, 6.34, 9.54], [0.03, 4.72, 9.55], [0.22, 9.81, 11.12], [2.71, 6.63, 11.11], [-0.0, 4.66, 12.68], [2.42, 6.32, 12.68], [-1.68, 4.81, 13.05], [0.75, 6.17, 13.05], [0.75, 8.92, 13.62], [-1.68, 2.06, 13.62], [-2.43, 3.57, 13.99], [-0.0, 1.91, 13.99], [0.25, 7.06, 15.55], [-2.17, 3.92, 15.55], [-0.0, 1.91, 17.12], [-2.43, 3.57, 17.12], [-1.68, 2.06, 17.48], [0.75, 8.92, 17.48], [0.75, 6.17, 18.06], [-1.68, 4.81, 18.06], [2.42, 6.32, 18.42], [-0.0, 4.66, 18.42], [0.25, 9.81, 19.99], [2.68, 6.66, 19.99], [-0.0, 4.66, 21.56], [2.42, 6.32, 21.56], [-1.68, 4.81, 21.92], [0.75, 6.17, 21.92], [0.75, 8.92, 22.5], [-1.68, 2.06, 22.5], [-2.43, 3.57, 22.86], [-0.0, 1.91, 22.86], [0.29, 7.0, 24.4], [-2.15, 3.88, 24.42], [-0.06, 1.86, 26.01], [-2.47, 3.52, 25.97], [-1.73, 2.01, 26.38], [0.71, 8.87, 26.3], [0.67, 6.08, 26.92], [-1.74, 4.81, 26.85], [2.34, 6.26, 27.35], [-0.1, 4.59, 27.31], [2.39, 6.46, 28.92], [-5.59, 12.42, 46.47], [-5.02, 14.82, 47.2], [-3.64, 15.07, 44.97], [-7.59, 12.05, 44.87], [2.44, 5.48, 42.74], [-5.14, 14.8, 42.77], [-3.63, 15.09, 40.63], [-7.58, 12.06, 40.63], [-6.05, 12.34, 38.49], [-5.16, 14.8, 38.49], [-3.63, 15.09, 36.35], [-7.58, 12.06, 36.35], [-6.01, 12.35, 34.27], [-5.13, 14.83, 34.2], [-8.39, 9.71, 32.1], [-7.53, 12.16, 32.18], [-5.93, 12.31, 30.12], [-4.94, 14.82, 29.82], [-4.38, 8.31, 46.47], [-3.81, 10.71, 47.2], [-2.43, 10.96, 44.97], [-6.38, 7.93, 44.87], [-6.04, 12.34, 42.74], [-3.93, 10.69, 42.77], [-2.42, 10.97, 40.63], [-6.37, 7.94, 40.63], [-4.84, 8.23, 38.49], [-3.95, 10.69, 38.49], [-2.42, 10.97, 36.35], [-6.37, 7.94, 36.35], [-4.89, 8.13, 34.2], [-4.0, 10.58, 34.18], [-2.53, 10.71, 31.96], [-6.64, 7.74, 32.26], [-5.57, 7.74, 29.91], [-4.43, 10.14, 29.87], [-3.17, 4.19, 46.47], [-2.59, 6.59, 47.2], [-1.22, 6.84, 44.97], [-0.32, 9.3, 44.87], [-4.83, 8.22, 42.74], [-2.72, 6.57, 42.77], [-1.2, 6.85, 40.63], [-0.31, 9.31, 40.63], [1.22, 9.6, 38.49], [-2.73, 6.57, 38.49], [-1.2, 6.85, 36.35], [-0.31, 9.31, 36.35], [1.19, 9.54, 34.15], [-2.77, 6.53, 34.25], [-1.19, 6.85, 32.15], [-0.29, 9.27, 31.92], [1.06, 9.57, 29.53], [-3.13, 6.52, 30.38], [2.89, 5.56, 46.47], [-1.38, 2.47, 47.2], [-0.01, 2.72, 44.97], [0.9, 5.18, 44.87], [-3.62, 4.11, 42.74], [-1.51, 2.45, 42.77], [0.01, 2.74, 40.63], [0.9, 5.2, 40.63], [2.43, 5.48, 38.49], [-1.52, 2.45, 38.49], [0.01, 2.74, 36.35], [0.9, 5.2, 36.35], [2.58, 5.6, 34.37], [-1.42, 2.57, 34.1], [0.19, 2.94, 31.9], [1.05, 5.38, 32.29], [2.64, 5.28, 30.3], [-0.88, 3.52, 29.57]], "largest_force_eV_per_A": 0.048}, "notes_on_the_results": {"warnings": ["Alone, the slab of Si₂N₂O has states deep in its gap, as a face that isn't fully reconstructed does. Its bare levels, the dipole and the work may therefore be far from a real surface's, and so may the line-up where the crystals hardly bond.", "The joined cell has rearranged, moving an atom of Te in ZnTe by 1.3 Å, and another search could end elsewhere.", "Alone, the slab of Si₂N₂O has rearranged, moving an atom of O by 1.6 Å. Its bare levels are that slab's, and the work is measured against it.", "The method joins the film to the table's slab again only where under 0.5 J/m² of work is left, so this joined cell is the search's own, and may not be the lowest. A lower one would have a higher work, and could have another line-up and dipole.", "The comparison with measurements had each search's own bare slabs and joined cell, so it doesn't test a work that is found this way."]}, "run_times": ["structure search with the learned potential PET-MAD and D3 (272 atoms): 1,024 s on 16 vCPUs (AMD EPYC).", "r²SCAN+rVV10 potentials and edges of a bulk crystal in our DFT code, 2 runs (2 to 10 atoms): 4 to 12 s each on 16 vCPUs (AMD EPYC).", "HSE06 band edges of a bulk crystal in our DFT code, 2 runs (2 to 10 atoms): 7 to 26 s each on 16 vCPUs (AMD EPYC, Intel Xeon).", "r²SCAN+rVV10 relaxation of a slab in our DFT code, 3 runs (72 to 272 atoms): 48 to 462 s each on 16 vCPUs (AMD EPYC).", "r²SCAN+rVV10 single point of a slab in our DFT code, 3 runs (72 to 272 atoms): 66 to 395 s each on 16 vCPUs (AMD EPYC).", "r²SCAN+rVV10 single point of the table's slab in our DFT code (200 atoms): 234 s on 16 vCPUs (Intel Xeon).", "HSE06 band edges of Si₂N₂O, at listed points and over the zone, in our DFT code (10 atoms): 11 s on 16 vCPUs (AMD EPYC).", "HSE06 band edges of ZnTe, at listed points and over the zone, in our DFT code (2 atoms): 11 s on 16 vCPUs (Intel Xeon)."]}